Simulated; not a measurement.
{"material": "I4/mmm Cs₂HgO₂(101) on Pnma SnS(100)", "family": "junctions of semiconductors and insulators", "design": {"substrate": "SnS", "film": "Cs2HgO2", "fit": 1}, "method": "One abrupt interface between two stoichiometric slabs in vacuum, at 0 K, with the film strained to the substrate. Indices are on the axes of each space group's standard setting. Each crystal was relaxed beforehand in r²SCAN+rVV10 in VASP. The learned potential PET-MAD ranked its faces and endings, and with D3 chose the arrangement, and but for magnetic metals and some other magnets set the film's thinning and inner displacements and each slab's far face, which DFT holds as they are. r²SCAN+rVV10 in our DFT code (PAW, 480 eV, dipole correction) relaxed up to 6 Å on each side of the interface, and the same atoms of each slab alone, for up to three pairs of endings. The values are those of the pair with the highest work of separation less the cost of its two cuts, which is the potential's less what the bare slabs gain in DFT. Band edges are those of the unstrained bulk crystals in HSE06, plus any spin–orbit shift from r²SCAN in VASP, lined up by the atoms' potentials in each slab's middle, and followed to the interface along any field there.", "check_against_measurements": {"summary": "The valence offsets were compared with published measurements on 103 pairs, whatever face was measured, and the conduction offsets on 40, many of them derived from measured gaps. They were 0.91 and 0.93 eV off (root mean square). Half of the valence offsets were within 0.38 eV, but 19 missed by over 1 eV, and the worst by 3.9 eV. Sorted afterwards, those with a face that is said to be made neutral by a partly filled plane, or with a warning of a field, did no better than predicting no change, and those with a gap of over 6 eV were about 1.2 eV off. The work and the dipole are unchecked. About a fifth of the library was added after this comparison: most of its magnets, ordered alloys and semimetals, every crystal of over 24 atoms, and those with Pr, Nd or a noble gas.", "properties": {"valence offset": {"bar": "missed, with a mean error in a change of 0.92 eV, against a bar of 0.35 and 1.76 for predicting no change", "least_change_taken_as_resolved": "0.95 eV"}, "conduction offset": {"bar": "missed, with a mean error in a change of 0.70 eV, against a bar of 0.35 and 1.42 for predicting no change", "least_change_taken_as_resolved": "0.95 eV"}}}, "known_limit": "Our DFT code often warns that a k-mesh, which is shifted off Γ, lacks the crystal's symmetry. For 107 bulk crystals with that warning, the HSE06 gaps were within 0.1 eV of VASP's. Its effect on the slabs is untested.", "warnings": ["Nothing tests how far the two crystals would react in time, or whether this interface could be grown. Other faces, endings or oxygen contents can give very different values."], "substrate": {"formula": "SnS", "space_group": "Pnma", "lattice_lengths_A": [11.164, 3.962, 4.426], "face": "(100)", "cells_in_the_ending": 1, "outer_planes_before_relaxing": "Sn, S at 0.3 Å, S at 2.6 Å, Sn at 2.9 Å", "on_the_relaxed_bare_face": "each element's outermost atom lies at a depth of 0.0 Å for Sn and 0.4 Å for S", "hse06_gap_eV": 1.23, "r2scan_rvv10_gap_without_spin_orbit_coupling_eV": 1.05, "spin_orbit_coupling_included": true, "bare_ionisation_energy_eV": 4.74, "bare_electron_affinity_eV": 3.51}, "film": {"formula": "Cs2HgO2", "space_group": "I4/mmm", "lattice_lengths_A": [4.358, 4.358, 14.579], "face": "(101)", "cells_in_the_ending": 1, "outer_planes_before_relaxing": "Cs, O at 0.8 Å, Hg at 1.4 Å, O at 2.0 Å", "on_the_relaxed_bare_face": "each element's outermost atom lies at a depth of 0.0 Å for Cs, 0.9 Å for O and 1.2 Å for Hg", "note": "The lattice lengths are the unstrained crystal's, and the bare levels the strained film's.", "hse06_gap_eV": 3.41, "r2scan_rvv10_gap_without_spin_orbit_coupling_eV": 2.44, "spin_orbit_coupling_included": true, "bare_ionisation_energy_eV": 3.97, "bare_electron_affinity_eV": 0.56}, "fit": "2 cells of Cs₂HgO₂(101) on 4 of SnS(100), with [010] along [001], in 70.1 Å² and 114 atoms; the film is strained by +4.2% and +1.6% in the plane and −2.6% along its normal", "values": {"valence_offset_eV": -1.57, "conduction_offset_eV": 0.61, "work_of_separation_J_per_m2": 0.37, "shortest_distance_across_A": 2.14, "interface_dipole_eV": -2.34, "alignment": "straddling (type I), with the lower conduction edge in SnS and the higher valence edge in SnS"}, "standard_errors": {}, "definitions": {"valence_offset_eV": "The film's valence edge less the substrate's.", "conduction_offset_eV": "The film's conduction edge less the substrate's.", "work_of_separation_J_per_m2": "The energy to part the interface into two relaxed slabs, with the film still strained.", "shortest_distance_across_A": "The shortest distance between an atom of the substrate and one of the film.", "interface_dipole_eV": "How far joining raises the film's levels against the substrate's, from where a common vacuum level puts them."}, "search": ["the learned potential PET-MAD, with D3's dispersion, relaxed 32 placings, and has a work of separation of 0.40 J/m² for this one", "SnS ends, before relaxing and in one cell of its face, in Sn, S at 0.3 Å, S at 2.6 Å, Sn at 2.9 Å", "Cs₂HgO₂ ends, before relaxing and in one cell of its face, in Cs, O at 0.8 Å, Hg at 1.4 Å, O at 2.0 Å"], "other_endings": [], "bonding": "shortest distance across 2.14 Å (O–Sn, the film's atom first); contacts within 1.17 times their covalent radii and 0.7 Å of both atoms' shortest: O–Sn 1.4 per nm² at 2.14 Å, Cs–S 4.3 per nm² at 3.34–4.01 Å, Cs–Sn 5.7 per nm² at 3.53–3.90 Å", "structure": {"cell_A": [[0.0, 4.426, 0.0], [-15.849, 0.0, 0.0], [0.0, 0.0, 56.0]], "symbols": "Sn S S Sn Sn S S Sn Sn S S Sn Sn S S Sn Sn S S Sn Sn S S Sn Sn S S Sn Sn S S Sn Sn S S Sn Sn S S Sn Sn S S Sn Sn S S Sn Sn S S Sn Sn S S Sn Sn S S Sn Sn S S Sn Cs O Hg O Cs Cs O Hg O Cs Cs O Hg O Cs Cs O Hg O Cs Cs O Hg O Cs Cs O Hg O Cs Cs O Hg O Cs Cs O Hg O Cs Cs O Hg O Cs Cs O Hg O Cs", "substrate_atoms": 64, "positions_from_the_learned_potential_A": [[-8.92, 3.97, 7.36], [-10.9, 2.23, 7.72], [-8.92, 0.01, 9.92], [-10.91, 1.74, 10.27], [-8.91, 2.77, 12.97], [-10.9, 0.07, 13.32], [-8.91, 2.28, 15.56], [-10.9, 0.56, 15.91], [-8.91, 3.87, 18.55], [-10.9, 2.14, 18.9], [-8.91, 4.36, 21.14], [-10.9, 1.66, 21.49], [-8.91, 2.73, 24.17], [-10.9, 0.04, 24.44], [-8.94, 2.25, 26.74], [-10.96, 0.47, 26.92], [-4.96, 3.97, 7.36], [-6.94, 2.23, 7.72], [-4.96, 0.01, 9.92], [-6.94, 1.74, 10.27], [-4.95, 2.77, 12.97], [-6.93, 0.07, 13.32], [-4.95, 2.28, 15.56], [-6.93, 0.56, 15.91], [-4.95, 3.87, 18.55], [-6.93, 2.14, 18.9], [-4.95, 4.36, 21.14], [-6.93, 1.66, 21.49], [-4.92, 2.75, 24.22], [-6.93, 0.05, 24.51], [-4.94, 2.25, 26.79], [-6.98, 0.51, 27.06], [-1.0, 3.97, 7.36], [-2.98, 2.23, 7.72], [-1.0, 0.01, 9.92], [-2.98, 1.74, 10.27], [-0.99, 2.77, 12.97], [-2.97, 0.07, 13.32], [-0.99, 2.28, 15.56], [-2.97, 0.56, 15.91], [-0.99, 3.87, 18.55], [-2.97, 2.14, 18.9], [-0.99, 4.36, 21.14], [-2.97, 1.66, 21.49], [-0.85, 2.8, 24.15], [-2.94, 0.08, 24.44], [-0.96, 2.39, 26.78], [-2.79, 0.57, 26.92], [-12.88, 3.97, 7.36], [-14.86, 2.23, 7.72], [-12.88, 0.01, 9.92], [-14.87, 1.74, 10.27], [-12.88, 2.77, 12.97], [-14.86, 0.07, 13.32], [-12.88, 2.28, 15.56], [-14.86, 0.56, 15.91], [-12.88, 3.87, 18.55], [-14.86, 2.14, 18.9], [-12.88, 4.36, 21.14], [-14.86, 1.66, 21.49], [-13.0, 2.77, 24.15], [-14.84, 0.08, 24.46], [-12.87, 2.29, 26.75], [-14.9, 0.87, 27.82], [-8.06, 0.19, 48.64], [-5.37, 0.25, 47.67], [-3.42, 0.21, 47.44], [-1.45, 0.18, 47.11], [-6.41, 2.45, 45.97], [-1.73, 2.36, 44.72], [-6.74, 0.38, 43.84], [-4.88, 0.05, 43.24], [-3.02, 4.16, 42.64], [-7.93, 2.35, 41.9], [-3.13, 2.2, 40.51], [-8.04, 0.38, 39.77], [-6.18, 0.05, 39.17], [-4.32, 4.16, 38.58], [-1.31, 0.14, 37.83], [-4.43, 2.2, 36.45], [-1.41, 2.6, 35.71], [-7.48, 0.05, 35.11], [-5.58, 4.28, 34.61], [-2.63, 4.41, 33.6], [-5.87, 2.11, 32.56], [-2.73, 2.17, 31.37], [-8.97, 0.09, 31.28], [-7.05, 4.35, 31.03], [-4.49, 4.16, 29.9], [-0.13, 2.4, 48.64], [-13.29, 2.46, 47.67], [-11.35, 2.42, 47.44], [-9.38, 2.39, 47.11], [-14.33, 0.24, 45.97], [-9.65, 0.15, 44.72], [-14.66, 2.6, 43.84], [-12.81, 2.27, 43.24], [-10.95, 1.95, 42.64], [-0.01, 0.14, 41.9], [-11.05, 4.41, 40.51], [-0.11, 2.6, 39.77], [-14.1, 2.27, 39.17], [-12.24, 1.95, 38.58], [-9.23, 2.35, 37.83], [-12.35, 4.41, 36.45], [-9.34, 0.38, 35.71], [-15.4, 2.27, 35.11], [-13.56, 2.07, 34.41], [-10.59, 2.33, 33.83], [-13.87, 0.04, 32.31], [-10.93, 0.22, 31.65], [-0.98, 2.03, 30.5], [-14.98, 1.82, 29.72], [-11.73, 2.46, 29.9]], "relaxed_positions_A": [[-8.92, 3.97, 7.36], [-10.9, 2.23, 7.72], [-8.92, 0.01, 9.92], [-10.91, 1.74, 10.27], [-8.91, 2.77, 12.97], [-10.9, 0.07, 13.32], [-8.91, 2.28, 15.56], [-10.9, 0.56, 15.91], [-8.91, 3.87, 18.55], [-10.9, 2.14, 18.9], [-8.91, 4.36, 21.14], [-10.9, 1.66, 21.49], [-8.92, 2.74, 24.15], [-10.9, 0.05, 24.44], [-8.95, 2.26, 26.75], [-10.96, 0.47, 26.92], [-4.96, 3.97, 7.36], [-6.94, 2.23, 7.72], [-4.96, 0.01, 9.92], [-6.94, 1.74, 10.27], [-4.95, 2.77, 12.97], [-6.93, 0.07, 13.32], [-4.95, 2.28, 15.56], [-6.93, 0.56, 15.91], [-4.95, 3.87, 18.55], [-6.93, 2.14, 18.9], [-4.95, 4.36, 21.14], [-6.93, 1.66, 21.49], [-4.92, 2.76, 24.21], [-6.93, 0.06, 24.53], [-4.92, 2.26, 26.8], [-6.98, 0.53, 27.05], [-1.0, 3.97, 7.36], [-2.98, 2.23, 7.72], [-1.0, 0.01, 9.92], [-2.98, 1.74, 10.27], [-0.99, 2.77, 12.97], [-2.97, 0.07, 13.32], [-0.99, 2.28, 15.56], [-2.97, 0.56, 15.91], [-0.99, 3.87, 18.55], [-2.97, 2.14, 18.9], [-0.99, 4.36, 21.14], [-2.97, 1.66, 21.49], [-0.84, 2.82, 24.14], [-2.94, 0.09, 24.46], [-0.95, 2.39, 26.79], [-2.79, 0.59, 26.93], [-12.88, 3.97, 7.36], [-14.86, 2.23, 7.72], [-12.88, 0.01, 9.92], [-14.87, 1.74, 10.27], [-12.88, 2.77, 12.97], [-14.86, 0.07, 13.32], [-12.88, 2.28, 15.56], [-14.86, 0.56, 15.91], [-12.88, 3.87, 18.55], [-14.86, 2.14, 18.9], [-12.88, 4.36, 21.14], [-14.86, 1.66, 21.49], [-13.01, 2.79, 24.13], [-14.84, 0.11, 24.48], [-12.86, 2.3, 26.74], [-14.89, 0.89, 27.81], [-8.08, 0.18, 48.58], [-5.39, 0.24, 47.61], [-3.45, 0.2, 47.38], [-1.48, 0.17, 47.06], [-6.43, 2.44, 45.92], [-1.75, 2.35, 44.67], [-6.76, 0.38, 43.78], [-4.9, 0.04, 43.18], [-3.04, 4.16, 42.59], [-7.95, 2.34, 41.84], [-3.15, 2.19, 40.46], [-8.06, 0.38, 39.72], [-6.2, 0.04, 39.12], [-4.34, 4.16, 38.52], [-1.33, 0.13, 37.78], [-4.45, 2.19, 36.39], [-1.44, 2.59, 35.65], [-7.5, 0.04, 35.05], [-5.59, 4.27, 34.61], [-2.65, 4.4, 33.54], [-5.87, 2.11, 32.54], [-2.74, 2.17, 31.36], [-8.98, 0.08, 31.32], [-7.06, 4.34, 31.12], [-4.52, 4.15, 29.88], [-0.16, 2.39, 48.58], [-13.31, 2.45, 47.61], [-11.37, 2.41, 47.38], [-9.4, 2.38, 47.06], [-14.36, 0.23, 45.92], [-9.68, 0.14, 44.67], [-14.69, 2.59, 43.78], [-12.83, 2.26, 43.18], [-10.97, 1.94, 42.59], [-0.03, 0.13, 41.84], [-11.07, 4.4, 40.46], [-0.14, 2.59, 39.72], [-14.13, 2.26, 39.12], [-12.27, 1.94, 38.52], [-9.25, 2.34, 37.78], [-12.37, 4.4, 36.39], [-9.36, 0.38, 35.65], [-15.43, 2.26, 35.05], [-13.58, 2.06, 34.4], [-10.62, 2.33, 33.79], [-13.85, 0.04, 32.24], [-10.95, 0.22, 31.64], [-0.98, 2.02, 30.49], [-14.97, 1.81, 29.74], [-11.71, 2.46, 29.87]], "largest_force_eV_per_A": 0.077}, "run_times": ["structure search with the learned potential PET-MAD and D3 (114 atoms): 159 s on 16 vCPUs (AMD EPYC).", "r²SCAN+rVV10 potentials and edges of a bulk crystal in our DFT code, 2 runs (5 to 8 atoms): 7 to 8 s each on 16 vCPUs (AMD EPYC, Intel Xeon).", "HSE06 band edges of a bulk crystal in our DFT code, 2 runs (5 to 8 atoms): 11 to 20 s each on 16 vCPUs (AMD EPYC, Intel Xeon).", "r²SCAN+rVV10 relaxation of a slab in our DFT code, 3 runs (50 to 114 atoms): 77 to 462 s each on 16 vCPUs (Intel Xeon).", "r²SCAN+rVV10 single point of a slab in our DFT code, 3 runs (50 to 114 atoms): 47 to 377 s each on 16 vCPUs (Intel Xeon)."]}